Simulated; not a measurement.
{"series": "Diffusion of Mg along grain boundaries of Al (fcc)", "what_changes": "the boundary", "about": "These values are gathered from the members' own records, and the series may have further members that aren't given here. A pair of members is compared in the methods that have both. The methods disagree on it if two put it in opposite orders, each by more than any stated margin, and it's otherwise too close to tell if one is within that margin. Signs are counted likewise. A percentage is null where the mean size is within the margin. Agreement between methods doesn't show that they're right.", "quantities": [{"quantity": "activation energy in the easiest direction, in eV", "methods_and_checks": ["r²SCAN forms and saddles in the DFT code, from a learned potential's search, with the other methods as single points on those structures, scaled to their own lattices. They're at 0 K, with one defect in a small periodic cell. Each activation energy counts from the lowest state in its own cell, so a boundary that binds the mover can have a higher one than the crystal and still carry more. H, B, C, N and O were made to travel only as interstitials. This sort missed its lab check, of activation energies in metals. Differences between guests in one metal were off by 0.41 eV, or 148% of their measured size. Differences between metals' self-diffusion were off by 0.50 eV, or 54% of their measured size. Most guests' measurements are of the triple product, which includes segregation, and were compared with the route's top over the guest in the perfect crystal. The median of three of our higher-energy boundaries stood for a polycrystal. Each was taken in its easiest direction, though a real polycrystal needs the harder ones too."], "members": [{"member": "Σ3 (111)[1-10] symmetric tilt boundary", "r²SCAN": 1.39, "PBEsol": 1.26, "RPBE": 1.11}, {"member": "Σ11 (113)[1-10] symmetric tilt boundary", "r²SCAN": 1.12, "PBEsol": 1.01, "RPBE": 0.92}, {"member": "Σ5 (001) twist boundary", "note": "For Mg in place of Al, with one Al vacancy, at the boundary: at its highest point along [-130] the two sides have sheared by 0.4 Å, which one defect couldn't do to a wide boundary, so that barrier may depend on the cell's width. For Mg as an interstitial, or on a site beside an interstitial Al atom, at the boundary: at its highest point in either direction the two sides have sheared by 0.4 Å, which one defect couldn't do to a wide boundary, so that barrier may depend on the cell's width.", "r²SCAN": 1.0, "PBEsol": 0.91, "RPBE": 0.85}, {"member": "Σ3 (112)[1-10] symmetric tilt boundary", "r²SCAN": 0.94, "PBEsol": 0.97, "RPBE": 0.84}, {"member": "Σ11 (332)[1-10] symmetric tilt boundary", "r²SCAN": 0.95, "PBEsol": 0.94, "RPBE": 0.84}, {"member": "Σ9 (221)[1-10] symmetric tilt boundary", "note": "For Mg in place of Al, with one Al vacancy, at the boundary: its highest hop along [1-10] moves 4 atoms at once, by 8.8 Å in all, in a cell only 10.2 Å wide, so its barrier may depend on that width.", "r²SCAN": 0.82, "PBEsol": 0.7, "RPBE": 0.65}, {"member": "Σ19 (331)[1-10] symmetric tilt boundary", "note": "For Mg as an interstitial, or on a site beside an interstitial Al atom, at the boundary: at its highest point in either direction the two sides have sheared by 0.4 Å, which one defect couldn't do to a wide boundary, so that barrier may depend on the cell's width.", "r²SCAN": 1.08, "PBEsol": 0.99, "RPBE": 0.93}, {"member": "Σ5 (310)[001] symmetric tilt boundary", "r²SCAN": 1.43, "PBEsol": 1.25, "RPBE": 1.22}, {"member": "Σ7 (321)[-111] symmetric tilt boundary", "r²SCAN": 1.24, "PBEsol": 1.17, "RPBE": 1.09}, {"member": "Σ5 (210)[001] symmetric tilt boundary", "r²SCAN": 1.16, "PBEsol": 1.02, "RPBE": 0.96}, {"member": "Σ13 (510)[001] symmetric tilt boundary", "note": "For Mg as an interstitial, or on a site beside an interstitial Al atom, at the boundary: its highest hop along [001] moves 6 atoms at once, by 10.8 Å in all, in a cell only 10.2 Å wide, so its barrier may depend on that width.", "r²SCAN": 1.01, "PBEsol": 0.85, "RPBE": 0.83}], "agreement": {"margin": 0.05, "all methods": {"on_each_member's_sign": {"agree": 11, "disagree": 0}, "on_each_pair's_order": {"agree": 40, "disagree": 3, "too_close_to_tell": 12}}, "PBEsol against r²SCAN": {"on_each_member's_sign": {"agree": 11, "disagree": 0}, "on_each_pair's_order": {"agree": 41, "disagree": 3, "too_close_to_tell": 11}, "mean_difference": -0.0973, "mean_absolute_difference_as_percent_of_the_mean_size": 9.3, "mean_absolute_difference_in_changes_between_members_as_percent_of_their_mean_size": 32.0}, "RPBE against r²SCAN": {"on_each_member's_sign": {"agree": 11, "disagree": 0}, "on_each_pair's_order": {"agree": 44, "disagree": 0, "too_close_to_tell": 11}, "mean_difference": -0.173, "mean_absolute_difference_as_percent_of_the_mean_size": 15.7, "mean_absolute_difference_in_changes_between_members_as_percent_of_their_mean_size": 25.7}}}, {"quantity": "segregation energy of the lowest state, in eV (negative where it's bound)", "methods_and_checks": ["r²SCAN forms and saddles in the DFT code, from a learned potential's search, with the other methods as single points on those structures, scaled to their own lattices. They're at 0 K, with one defect in a small periodic cell. Each activation energy counts from the lowest state in its own cell, so a boundary that binds the mover can have a higher one than the crystal and still carry more. H, B, C, N and O were made to travel only as interstitials. This sort missed its lab check, of activation energies in metals. Differences between guests in one metal were off by 0.41 eV, or 148% of their measured size. Differences between metals' self-diffusion were off by 0.50 eV, or 54% of their measured size. Most guests' measurements are of the triple product, which includes segregation, and were compared with the route's top over the guest in the perfect crystal. The median of three of our higher-energy boundaries stood for a polycrystal. Each was taken in its easiest direction, though a real polycrystal needs the harder ones too."], "members": [{"member": "Σ3 (111)[1-10] symmetric tilt boundary", "r²SCAN": -0.04, "PBEsol": -0.03, "RPBE": -0.03}, {"member": "Σ11 (113)[1-10] symmetric tilt boundary", "r²SCAN": -0.14, "PBEsol": -0.13, "RPBE": -0.13}, {"member": "Σ5 (001) twist boundary", "note": "For Mg in place of Al, with one Al vacancy, at the boundary: at its highest point along [-130] the two sides have sheared by 0.4 Å, which one defect couldn't do to a wide boundary, so that barrier may depend on the cell's width. For Mg as an interstitial, or on a site beside an interstitial Al atom, at the boundary: at its highest point in either direction the two sides have sheared by 0.4 Å, which one defect couldn't do to a wide boundary, so that barrier may depend on the cell's width.", "r²SCAN": -0.24, "PBEsol": -0.21, "RPBE": -0.21}, {"member": "Σ3 (112)[1-10] symmetric tilt boundary", "r²SCAN": -0.23, "PBEsol": -0.2, "RPBE": -0.2}, {"member": "Σ11 (332)[1-10] symmetric tilt boundary", "r²SCAN": -0.25, "PBEsol": -0.23, "RPBE": -0.23}, {"member": "Σ9 (221)[1-10] symmetric tilt boundary", "note": "For Mg in place of Al, with one Al vacancy, at the boundary: its highest hop along [1-10] moves 4 atoms at once, by 8.8 Å in all, in a cell only 10.2 Å wide, so its barrier may depend on that width.", "r²SCAN": -0.15, "PBEsol": -0.15, "RPBE": -0.15}, {"member": "Σ19 (331)[1-10] symmetric tilt boundary", "note": "For Mg as an interstitial, or on a site beside an interstitial Al atom, at the boundary: at its highest point in either direction the two sides have sheared by 0.4 Å, which one defect couldn't do to a wide boundary, so that barrier may depend on the cell's width.", "r²SCAN": -0.27, "PBEsol": -0.21, "RPBE": -0.23}, {"member": "Σ5 (310)[001] symmetric tilt boundary", "r²SCAN": -0.6, "PBEsol": -0.49, "RPBE": -0.49}, {"member": "Σ7 (321)[-111] symmetric tilt boundary", "r²SCAN": -0.39, "PBEsol": -0.32, "RPBE": -0.33}, {"member": "Σ5 (210)[001] symmetric tilt boundary", "r²SCAN": -0.42, "PBEsol": -0.34, "RPBE": -0.35}, {"member": "Σ13 (510)[001] symmetric tilt boundary", "note": "For Mg as an interstitial, or on a site beside an interstitial Al atom, at the boundary: its highest hop along [001] moves 6 atoms at once, by 10.8 Å in all, in a cell only 10.2 Å wide, so its barrier may depend on that width.", "r²SCAN": -0.63, "PBEsol": -0.55, "RPBE": -0.54}], "agreement": {"margin": 0.05, "all methods": {"on_each_member's_sign": {"agree": 10, "disagree": 0, "too_close_to_tell": 1}, "on_each_pair's_order": {"agree": 45, "disagree": 0, "too_close_to_tell": 10}}, "PBEsol against r²SCAN": {"on_each_member's_sign": {"agree": 10, "disagree": 0, "too_close_to_tell": 1}, "on_each_pair's_order": {"agree": 45, "disagree": 0, "too_close_to_tell": 10}, "mean_difference": 0.0455, "mean_absolute_difference_as_percent_of_the_mean_size": 14.9, "mean_absolute_difference_in_changes_between_members_as_percent_of_their_mean_size": 19.7}, "RPBE against r²SCAN": {"on_each_member's_sign": {"agree": 10, "disagree": 0, "too_close_to_tell": 1}, "on_each_pair's_order": {"agree": 45, "disagree": 0, "too_close_to_tell": 10}, "mean_difference": 0.0427, "mean_absolute_difference_as_percent_of_the_mean_size": 14.0, "mean_absolute_difference_in_changes_between_members_as_percent_of_their_mean_size": 19.2}}}, {"quantity": "activation energy in the easiest direction less the perfect crystal's, in eV", "methods_and_checks": ["r²SCAN forms and saddles in the DFT code, from a learned potential's search, with the other methods as single points on those structures, scaled to their own lattices. They're at 0 K, with one defect in a small periodic cell. Each activation energy counts from the lowest state in its own cell, so a boundary that binds the mover can have a higher one than the crystal and still carry more. H, B, C, N and O were made to travel only as interstitials. This sort missed its lab check, of activation energies in metals. Differences between guests in one metal were off by 0.41 eV, or 148% of their measured size. Differences between metals' self-diffusion were off by 0.50 eV, or 54% of their measured size. Most guests' measurements are of the triple product, which includes segregation, and were compared with the route's top over the guest in the perfect crystal. The median of three of our higher-energy boundaries stood for a polycrystal. Each was taken in its easiest direction, though a real polycrystal needs the harder ones too."], "members": [{"member": "Σ3 (111)[1-10] symmetric tilt boundary", "r²SCAN": -0.06, "PBEsol": -0.07, "RPBE": -0.07}, {"member": "Σ11 (113)[1-10] symmetric tilt boundary", "r²SCAN": -0.32, "PBEsol": -0.32, "RPBE": -0.27}, {"member": "Σ5 (001) twist boundary", "note": "For Mg in place of Al, with one Al vacancy, at the boundary: at its highest point along [-130] the two sides have sheared by 0.4 Å, which one defect couldn't do to a wide boundary, so that barrier may depend on the cell's width. For Mg as an interstitial, or on a site beside an interstitial Al atom, at the boundary: at its highest point in either direction the two sides have sheared by 0.4 Å, which one defect couldn't do to a wide boundary, so that barrier may depend on the cell's width.", "r²SCAN": -0.44, "PBEsol": -0.41, "RPBE": -0.33}, {"member": "Σ3 (112)[1-10] symmetric tilt boundary", "r²SCAN": -0.5, "PBEsol": -0.36, "RPBE": -0.34}, {"member": "Σ11 (332)[1-10] symmetric tilt boundary", "r²SCAN": -0.49, "PBEsol": -0.39, "RPBE": -0.34}, {"member": "Σ9 (221)[1-10] symmetric tilt boundary", "note": "For Mg in place of Al, with one Al vacancy, at the boundary: its highest hop along [1-10] moves 4 atoms at once, by 8.8 Å in all, in a cell only 10.2 Å wide, so its barrier may depend on that width.", "r²SCAN": -0.63, "PBEsol": -0.63, "RPBE": -0.53}, {"member": "Σ19 (331)[1-10] symmetric tilt boundary", "note": "For Mg as an interstitial, or on a site beside an interstitial Al atom, at the boundary: at its highest point in either direction the two sides have sheared by 0.4 Å, which one defect couldn't do to a wide boundary, so that barrier may depend on the cell's width.", "r²SCAN": -0.36, "PBEsol": -0.34, "RPBE": -0.25}, {"member": "Σ5 (310)[001] symmetric tilt boundary", "r²SCAN": -0.02, "PBEsol": -0.08, "RPBE": 0.04}, {"member": "Σ7 (321)[-111] symmetric tilt boundary", "r²SCAN": -0.2, "PBEsol": -0.16, "RPBE": -0.09}, {"member": "Σ5 (210)[001] symmetric tilt boundary", "r²SCAN": -0.28, "PBEsol": -0.31, "RPBE": -0.22}, {"member": "Σ13 (510)[001] symmetric tilt boundary", "note": "For Mg as an interstitial, or on a site beside an interstitial Al atom, at the boundary: its highest hop along [001] moves 6 atoms at once, by 10.8 Å in all, in a cell only 10.2 Å wide, so its barrier may depend on that width.", "r²SCAN": -0.44, "PBEsol": -0.47, "RPBE": -0.35}], "agreement": {"margin": 0.05, "all methods": {"on_each_member's_sign": {"agree": 10, "disagree": 0, "too_close_to_tell": 1}, "on_each_pair's_order": {"agree": 40, "disagree": 1, "too_close_to_tell": 14}}, "PBEsol against r²SCAN": {"on_each_member's_sign": {"agree": 10, "disagree": 0, "too_close_to_tell": 1}, "on_each_pair's_order": {"agree": 41, "disagree": 1, "too_close_to_tell": 13}, "mean_difference": 0.0182, "mean_absolute_difference_as_percent_of_the_mean_size": 12.3, "mean_absolute_difference_in_changes_between_members_as_percent_of_their_mean_size": 29.9}, "RPBE against r²SCAN": {"on_each_member's_sign": {"agree": 10, "disagree": 0, "too_close_to_tell": 1}, "on_each_pair's_order": {"agree": 44, "disagree": 0, "too_close_to_tell": 11}, "mean_difference": 0.09, "mean_absolute_difference_as_percent_of_the_mean_size": 27.0, "mean_absolute_difference_in_changes_between_members_as_percent_of_their_mean_size": 24.8}}}, {"quantity": "activation energy of that mover's dilute flux in the easiest direction less the perfect crystal's, in eV (with the segregation energy counted)", "methods_and_checks": ["r²SCAN forms and saddles in the DFT code, from a learned potential's search, with the other methods as single points on those structures, scaled to their own lattices. They're at 0 K, with one defect in a small periodic cell. Each activation energy counts from the lowest state in its own cell, so a boundary that binds the mover can have a higher one than the crystal and still carry more. H, B, C, N and O were made to travel only as interstitials. This sort missed its lab check, of activation energies in metals. Differences between guests in one metal were off by 0.41 eV, or 148% of their measured size. Differences between metals' self-diffusion were off by 0.50 eV, or 54% of their measured size. Most guests' measurements are of the triple product, which includes segregation, and were compared with the route's top over the guest in the perfect crystal. The median of three of our higher-energy boundaries stood for a polycrystal. Each was taken in its easiest direction, though a real polycrystal needs the harder ones too."], "members": [{"member": "Σ3 (111)[1-10] symmetric tilt boundary", "r²SCAN": -0.09, "PBEsol": -0.1, "RPBE": -0.1}, {"member": "Σ11 (113)[1-10] symmetric tilt boundary", "r²SCAN": -0.46, "PBEsol": -0.45, "RPBE": -0.39}, {"member": "Σ5 (001) twist boundary", "note": "For Mg in place of Al, with one Al vacancy, at the boundary: at its highest point along [-130] the two sides have sheared by 0.4 Å, which one defect couldn't do to a wide boundary, so that barrier may depend on the cell's width. For Mg as an interstitial, or on a site beside an interstitial Al atom, at the boundary: at its highest point in either direction the two sides have sheared by 0.4 Å, which one defect couldn't do to a wide boundary, so that barrier may depend on the cell's width.", "r²SCAN": -0.69, "PBEsol": -0.62, "RPBE": -0.55}, {"member": "Σ3 (112)[1-10] symmetric tilt boundary", "r²SCAN": -0.74, "PBEsol": -0.56, "RPBE": -0.55}, {"member": "Σ11 (332)[1-10] symmetric tilt boundary", "r²SCAN": -0.74, "PBEsol": -0.62, "RPBE": -0.57}, {"member": "Σ9 (221)[1-10] symmetric tilt boundary", "note": "For Mg in place of Al, with one Al vacancy, at the boundary: its highest hop along [1-10] moves 4 atoms at once, by 8.8 Å in all, in a cell only 10.2 Å wide, so its barrier may depend on that width.", "r²SCAN": -0.78, "PBEsol": -0.77, "RPBE": -0.68}, {"member": "Σ19 (331)[1-10] symmetric tilt boundary", "note": "For Mg as an interstitial, or on a site beside an interstitial Al atom, at the boundary: at its highest point in either direction the two sides have sheared by 0.4 Å, which one defect couldn't do to a wide boundary, so that barrier may depend on the cell's width.", "r²SCAN": -0.63, "PBEsol": -0.56, "RPBE": -0.48}, {"member": "Σ5 (310)[001] symmetric tilt boundary", "r²SCAN": -0.62, "PBEsol": -0.56, "RPBE": -0.45}, {"member": "Σ7 (321)[-111] symmetric tilt boundary", "r²SCAN": -0.59, "PBEsol": -0.48, "RPBE": -0.42}, {"member": "Σ5 (210)[001] symmetric tilt boundary", "r²SCAN": -0.7, "PBEsol": -0.65, "RPBE": -0.56}, {"member": "Σ13 (510)[001] symmetric tilt boundary", "note": "For Mg as an interstitial, or on a site beside an interstitial Al atom, at the boundary: its highest hop along [001] moves 6 atoms at once, by 10.8 Å in all, in a cell only 10.2 Å wide, so its barrier may depend on that width.", "r²SCAN": -1.07, "PBEsol": -1.02, "RPBE": -0.89}], "agreement": {"margin": 0.05, "all methods": {"on_each_member's_sign": {"agree": 11, "disagree": 0}, "on_each_pair's_order": {"agree": 41, "disagree": 0, "too_close_to_tell": 14}}, "PBEsol against r²SCAN": {"on_each_member's_sign": {"agree": 11, "disagree": 0}, "on_each_pair's_order": {"agree": 41, "disagree": 0, "too_close_to_tell": 14}, "mean_difference": 0.0655, "mean_absolute_difference_as_percent_of_the_mean_size": 10.4, "mean_absolute_difference_in_changes_between_members_as_percent_of_their_mean_size": 25.2}, "RPBE against r²SCAN": {"on_each_member's_sign": {"agree": 11, "disagree": 0}, "on_each_pair's_order": {"agree": 43, "disagree": 0, "too_close_to_tell": 12}, "mean_difference": 0.134, "mean_absolute_difference_as_percent_of_the_mean_size": 21.0, "mean_absolute_difference_in_changes_between_members_as_percent_of_their_mean_size": 25.1}}}]}